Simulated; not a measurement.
{"material": "P6₃/mmc Zr(10-10) on P4₂/mbc SeO₂(100)", "family": "metals on semiconductors and insulators", "design": {"substrate": "SeO2", "film": "Zr", "fit": 1}, "method": "Our DFT code. r²SCAN+rVV10 with PAW at 480 eV and a dipole correction, on two stoichiometric slabs that meet at one interface, in vacuum. A metal's slab is about 12 Å thick, and another's about 18 to 22 Å, or less in the densest crystals. The learned potential PET-MAD, with D3, thins the strained film, relaxes each slab's far face, and searches the placings of a few stored endings. It moves a magnetic metal, and some other magnets, only as a whole, and those thin as a usual metal does. For up to three pairs of endings, DFT then relaxes up to 6 Å on each side of the interface, with the rest of the film rigid, and the same atoms of each slab alone. The values are those of the pair with the highest work of separation less the cost of its two cuts, which is the potential's less what the bare slabs gain in DFT. Band edges are the unstrained bulk crystals' in HSE06, plus spin–orbit shifts from r²SCAN in VASP where an element is as heavy as Cu (in a magnet, only with Se, Br, Te or I). They are lined up by the atoms' potentials in each slab's middle, and followed to the interface along any field there. Where a metal's carriers enter r²SCAN's own bands, they are read just behind the relaxed atoms. The crystals were relaxed once beforehand in VASP's r²SCAN+rVV10, and PET-MAD ranked their faces.", "check_against_measurements": {"summary": "The barriers were compared with published measurements on 249 pairs, whatever face was measured and with a pair's two barriers related by its measured gap, and were 0.45 eV off for electrons and 0.53 for holes (root mean square), with the largest misses on wide gaps. Their differences between two substrates under one metal beat predicting none, though for electrons only narrowly without the gaps of over 5 eV, but those between two metals on one substrate didn't: they were 0.44 eV off against 0.38, though 70% of those measured at 0.2 eV or more had the right sign. The works were compared with those of 62 pairs, mostly from liquid drops on ceramics or glass and then raised by 28% (the median by which the solid metals' calculated surface energies exceed their liquids' measured surface tensions), and were 0.76 J/m² too high on average, most of all on nitrides, SiC and diamond, and their differences were worse than predicting none (1.04 against 0.54 J/m²). The dipole is unchecked. Where two metals' barriers were calculated to differ by 0.65 eV or more, the measured difference was typically a third of that, so a ranking of metals is the calculation's, and may not hold in real contacts. The 25 electron barriers that were calculated at 0.6 eV or less, with 1.5 eV or more for holes, were 0.5 eV too low on average. About a fifth of the library was added after this comparison: most of its magnets, ordered alloys and semimetals, every crystal of over 24 atoms, and those with Pr, Nd or a noble gas. Eleven electron barriers with those metals, seven of them Cr's, were then 0.77 eV off, or 0.43 without Cr on BN, which was 2.2 eV too low. Three more were stopped unfinished.", "properties": {"electron barrier": {"bar": "missed, with an error in a change of substrate of 0.63 eV, against a bar of 0.40 and 1.31 for predicting no change", "least_change_taken_as_resolved": "0.65 eV"}, "hole barrier": {"bar": "missed, with an error in a change of substrate of 0.80 eV, against a bar of 0.40 and 1.71 for predicting no change", "least_change_taken_as_resolved": "0.8 eV"}}, "failed": {"a barrier's change between two metals on one substrate": "an error of 0.44 eV, against a bar of 0.40 and 0.38 for predicting no change", "work of separation": "an error in a change of 1.04 J/m², against a bar of 0.45 and 0.54 for predicting no change"}}, "known_limit": "Against measurements of liquid metals on crystals with a gap, this method's works of separation did worse than predicting no change. They are those of ideal, clean faces, and can be many times the measured ones, above all on diamond, SiC and nitrides.", "no_result": "In the learned potential PET-MAD the two crystals' atoms mix at once, so the search found no abrupt interface.", "run_times": ["HSE06 band edges of a bulk crystal in our DFT code (24 atoms): 14 s on 16 vCPUs (AMD EPYC).", "r²SCAN+rVV10 potentials and edges of a bulk crystal in our DFT code (24 atoms): 6 s on 16 vCPUs (AMD EPYC)."]}